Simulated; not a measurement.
{"material": "P4mm BaTiO₃(100) on P6₃/mmc CuAlO₂(10-10)", "family": "junctions of semiconductors and insulators", "design": {"substrate": "CuAlO2 P6_3/mmc", "film": "BaTiO3", "fit": 1}, "method": "One abrupt interface between two stoichiometric slabs in vacuum, at 0 K, with the film strained to the substrate. Indices are on the axes of each space group's standard setting. Each crystal was relaxed beforehand in r²SCAN+rVV10 in VASP. The learned potential PET-MAD ranked its faces and endings, and with D3 chose the arrangement, and but for magnetic metals and some other magnets set the film's thinning and inner displacements and each slab's far face, which DFT holds as they are. r²SCAN+rVV10 in our DFT code (PAW, 480 eV, dipole correction) relaxed up to 6 Å on each side of the interface, and the same atoms of each slab alone, for up to three pairs of endings. The values are those of the pair with the highest work of separation less the cost of its two cuts, which is the potential's less what the bare slabs gain in DFT. Band edges are those of the unstrained bulk crystals in HSE06, plus any spin–orbit shift from r²SCAN in VASP, lined up by the atoms' potentials in each slab's middle, and followed to the interface along any field there.", "check_against_measurements": {"summary": "The valence offsets were compared with published measurements on 103 pairs, whatever face was measured, and the conduction offsets on 40, many of them derived from measured gaps. They were 0.91 and 0.93 eV off (root mean square). Half of the valence offsets were within 0.38 eV, but 19 missed by over 1 eV, and the worst by 3.9 eV. Sorted afterwards, those with a face that is said to be made neutral by a partly filled plane, or with a warning of a field, did no better than predicting no change, and those with a gap of over 6 eV were about 1.2 eV off. The work and the dipole are unchecked. About a fifth of the library was added after this comparison: most of its magnets, ordered alloys and semimetals, every crystal of over 24 atoms, and those with Pr, Nd or a noble gas.", "properties": {"valence offset": {"bar": "missed, with a mean error in a change of 0.92 eV, against a bar of 0.35 and 1.76 for predicting no change", "least_change_taken_as_resolved": "0.95 eV"}, "conduction offset": {"bar": "missed, with a mean error in a change of 0.70 eV, against a bar of 0.35 and 1.42 for predicting no change", "least_change_taken_as_resolved": "0.95 eV"}}}, "warnings": ["Nothing tests how far the two crystals would react in time, or whether this interface could be grown. Other faces, endings or oxygen contents can give very different values."], "caution": "Some of these results are doubtful; see the notes after them.", "substrate": {"formula": "CuAlO2", "space_group": "P6_3/mmc", "lattice_lengths_A": [2.834, 2.834, 11.297], "face": "(10-10)", "cells_in_the_ending": 1, "outer_planes_before_relaxing": "CuO₂, Al₂ at 0.8 Å, CuO₂ at 1.6 Å, CuO₂ at 2.5 Å", "on_the_relaxed_bare_face": "each element's outermost atom lies at a depth of 0.0 Å for Cu, 0.0 Å for O and 0.8 Å for Al", "hse06_gap_eV": 3.5, "r2scan_rvv10_gap_without_spin_orbit_coupling_eV": 2.26, "spin_orbit_coupling_included": true, "bare_ionisation_energy_eV": 6.17, "bare_electron_affinity_eV": 2.67}, "film": {"formula": "BaTiO3", "space_group": "P4mm", "lattice_lengths_A": [3.976, 3.976, 4.038], "face": "(100)", "cells_in_the_ending": 1, "outer_planes_before_relaxing": "TiO₂, BaO at 2.0 Å", "on_the_relaxed_bare_face": "each element's outermost atom lies at a depth of 0.0 Å for O, 0.1 Å for Ti and 1.9 Å for Ba", "note": "The lattice lengths are the unstrained crystal's, and the bare levels the strained film's.", "hse06_gap_eV": 3.28, "r2scan_rvv10_gap_without_spin_orbit_coupling_eV": 2.21, "spin_orbit_coupling_included": true, "bare_ionisation_energy_eV": 7.24, "bare_electron_affinity_eV": 3.95}, "fit": "4 cells of BaTiO₃(100) on 2 of CuAlO₂(10-10), with [011] along [1-210], in 64.0 Å² and 228 atoms; the film is strained by +0.6% and −0.9% in the plane and +0.7% along its normal", "values": {"valence_offset_eV": -1.63, "conduction_offset_eV": -1.85, "work_of_separation_J_per_m2": 1.0, "shortest_distance_across_A": 1.92, "interface_dipole_eV": -0.57, "alignment": "staggered (type II), with the lower conduction edge in BaTiO₃ and the higher valence edge in CuAlO₂"}, "standard_errors": {}, "definitions": {"valence_offset_eV": "The film's valence edge less the substrate's.", "conduction_offset_eV": "The film's conduction edge less the substrate's.", "work_of_separation_J_per_m2": "The energy to part the interface into two relaxed slabs, with the film still strained.", "shortest_distance_across_A": "The shortest distance between an atom of the substrate and one of the film.", "interface_dipole_eV": "How far joining raises the film's levels against the substrate's, from where a common vacuum level puts them."}, "search": ["the learned potential PET-MAD, with D3's dispersion, relaxed 32 placings of 2 pairs of endings, and has a work of separation of 1.06 J/m² for this one", "CuAlO₂ ends, before relaxing and in one cell of its face, in CuO₂, Al₂ at 0.8 Å, CuO₂ at 1.6 Å, CuO₂ at 2.5 Å", "BaTiO₃ ends, before relaxing and in one cell of its face, in TiO₂, BaO at 2.0 Å"], "other_endings": ["in the same DFT with BaTiO₃ ending in BaO, TiO₂ at 2.0 Å, which ranks 0.60 J/m² behind: valence offset +1.88 eV, conduction offset +1.66 eV, dipole −0.59 eV and work of separation 0.41 J/m², with a bare ionisation energy of 3.70 eV for BaTiO₃ and O–Cu nearest across (its joined cell's furthest atom, of Al, moved 0.21 Å; less sure, for a field in a slab)"], "bonding": "shortest distance across 1.92 Å (O–Al, the film's atom first); contacts within 1.17 times their covalent radii and 0.7 Å of both atoms' shortest: O–Al 3.1 per nm² at 1.92–1.93 Å, Ti–O 4.7 per nm² at 1.93–2.31 Å, Ti–Cu 3.1 per nm² at 2.60–3.29 Å", "structure": {"cell_A": [[5.667, 0.0, 0.0], [0.0, 11.297, 0.0], [0.0, 0.0, 51.84]], "symbols": "Cu O O Al Al Cu O O Cu O O Al Al Cu O O Cu O O Al Al Cu O O Cu O O Al Al Cu O O Cu O O Al Al Cu O O Cu O O Al Al Cu O O Cu O O Al Al Cu O O Cu O O Al Al Cu O O Cu O O Al Al Cu O O Cu O O Al Al Cu O O Cu O O Al Al Cu O O Cu O O Al Al Cu O O Cu O O Al Al Cu O O Cu O O Al Al Cu O O Cu O O Al Al Cu O O Cu O O Al Al Cu O O Ba O Ti O O Ba O Ti O O Ba O Ti O O Ba O Ti O O Ba O Ti O O Ba O Ti O O Ba O Ti O O Ba O Ti O O Ba O Ti O O Ba O Ti O O Ba O Ti O O Ba O Ti O O Ba O Ti O O Ba O Ti O O Ba O Ti O O Ba O Ti O O Ba O Ti O O Ba O Ti O O Ba O Ti O O Ba O Ti O O", "substrate_atoms": 128, "positions_from_the_learned_potential_A": [[0.0, 2.82, 6.66], [5.67, 0.96, 6.69], [5.66, 4.68, 6.69], [1.42, 0.2, 7.51], [1.42, 5.44, 7.51], [2.83, 8.47, 8.32], [2.83, 10.34, 8.22], [2.83, 6.6, 8.22], [1.42, 2.82, 9.2], [1.42, 0.97, 9.2], [1.42, 4.68, 9.2], [5.67, 11.27, 9.96], [5.67, 5.67, 9.96], [1.42, 8.47, 10.76], [1.42, 10.32, 10.77], [1.42, 6.62, 10.77], [0.0, 2.82, 11.6], [0.0, 0.96, 11.6], [5.67, 4.69, 11.6], [1.42, 0.0, 12.42], [1.42, 5.65, 12.42], [2.83, 8.47, 13.24], [2.83, 10.33, 13.24], [2.83, 6.61, 13.24], [1.42, 2.82, 14.05], [1.42, 0.96, 14.05], [1.42, 4.69, 14.05], [0.0, 0.0, 14.87], [0.0, 5.65, 14.87], [1.42, 8.47, 15.69], [1.42, 10.33, 15.69], [1.42, 6.61, 15.69], [0.0, 2.82, 16.51], [0.0, 0.96, 16.51], [0.0, 4.69, 16.51], [1.42, 0.0, 17.33], [1.42, 5.65, 17.33], [2.83, 8.47, 18.14], [2.83, 10.33, 18.14], [2.83, 6.61, 18.14], [1.42, 2.82, 18.96], [1.42, 0.96, 18.96], [1.42, 4.69, 18.96], [0.0, 0.0, 19.78], [0.0, 5.65, 19.78], [1.42, 8.48, 20.6], [1.42, 10.34, 20.59], [1.42, 6.62, 20.59], [0.01, 2.8, 21.43], [0.0, 0.96, 21.44], [0.01, 4.66, 21.4], [1.42, 11.28, 22.3], [1.42, 5.63, 22.2], [2.87, 8.48, 23.01], [2.85, 10.33, 23.02], [2.84, 6.59, 23.01], [1.42, 2.8, 23.85], [1.42, 0.98, 23.97], [1.42, 4.66, 23.91], [0.02, 11.26, 24.87], [0.01, 5.67, 24.61], [1.41, 8.43, 25.12], [1.42, 10.2, 25.29], [1.41, 6.59, 25.42], [2.83, 2.82, 6.66], [2.83, 0.96, 6.69], [2.83, 4.68, 6.69], [4.25, 0.2, 7.51], [4.25, 5.44, 7.51], [5.66, 8.47, 8.32], [5.67, 10.34, 8.22], [5.66, 6.6, 8.22], [4.25, 2.82, 9.2], [4.25, 0.97, 9.2], [4.25, 4.68, 9.2], [2.83, 11.27, 9.96], [2.83, 5.67, 9.96], [4.25, 8.47, 10.76], [4.25, 10.32, 10.77], [4.25, 6.62, 10.77], [2.83, 2.82, 11.6], [2.83, 0.96, 11.6], [2.83, 4.69, 11.6], [4.25, 0.0, 12.42], [4.25, 5.65, 12.42], [5.67, 8.47, 13.24], [5.67, 10.33, 13.24], [5.67, 6.61, 13.24], [4.25, 2.82, 14.05], [4.25, 0.96, 14.05], [4.25, 4.69, 14.05], [2.83, 0.0, 14.87], [2.83, 5.65, 14.87], [4.25, 8.47, 15.69], [4.25, 10.33, 15.69], [4.25, 6.61, 15.69], [2.83, 2.82, 16.51], [2.83, 0.96, 16.51], [2.83, 4.69, 16.51], [4.25, 0.0, 17.33], [4.25, 5.65, 17.33], [5.67, 8.47, 18.14], [5.67, 10.33, 18.14], [5.67, 6.61, 18.14], [4.25, 2.82, 18.96], [4.25, 0.96, 18.96], [4.25, 4.69, 18.96], [2.83, 0.0, 19.78], [2.83, 5.65, 19.78], [4.25, 8.48, 20.6], [4.25, 10.33, 20.58], [4.25, 6.61, 20.59], [2.83, 2.8, 21.43], [2.84, 0.96, 21.44], [2.82, 4.66, 21.4], [4.25, 11.29, 22.3], [4.25, 5.6, 22.2], [5.64, 8.48, 23.01], [5.66, 10.33, 23.02], [5.66, 6.6, 23.01], [4.25, 2.76, 23.9], [4.25, 0.92, 24.01], [4.25, 4.61, 23.83], [2.82, 11.25, 24.87], [2.82, 5.68, 24.62], [4.26, 8.2, 25.33], [4.25, 10.14, 25.38], [4.25, 6.26, 25.56], [1.41, 10.32, 45.13], [4.24, 10.38, 45.18], [4.24, 10.29, 43.29], [5.64, 8.97, 43.27], [2.84, 8.97, 43.27], [1.41, 10.32, 41.23], [4.24, 10.39, 41.23], [4.25, 10.24, 39.26], [5.63, 9.01, 39.26], [2.85, 9.0, 39.26], [1.42, 10.31, 37.26], [4.24, 10.39, 37.25], [4.25, 10.24, 35.26], [5.63, 9.01, 35.25], [2.85, 9.0, 35.25], [1.42, 10.31, 33.25], [4.24, 10.39, 33.24], [4.24, 10.29, 31.27], [5.62, 9.06, 31.26], [2.87, 9.06, 31.26], [1.41, 10.37, 29.19], [4.24, 10.54, 29.18], [4.24, 10.01, 27.32], [5.63, 8.9, 27.44], [2.85, 8.9, 27.44], [1.41, 4.68, 45.13], [4.24, 4.73, 45.18], [4.24, 4.64, 43.29], [5.64, 3.32, 43.27], [2.84, 3.32, 43.27], [1.41, 4.67, 41.23], [4.24, 4.74, 41.23], [4.25, 4.59, 39.26], [5.63, 3.37, 39.26], [2.85, 3.35, 39.26], [1.42, 4.67, 37.26], [4.24, 4.74, 37.25], [4.25, 4.59, 35.26], [5.63, 3.37, 35.25], [2.85, 3.35, 35.25], [1.42, 4.67, 33.25], [4.24, 4.74, 33.24], [4.25, 4.56, 31.28], [5.65, 3.31, 31.26], [2.84, 3.31, 31.26], [1.41, 4.59, 29.26], [4.24, 4.58, 29.28], [4.25, 4.75, 27.37], [5.63, 3.59, 27.0], [2.85, 3.58, 26.99], [4.25, 1.85, 45.13], [1.41, 1.91, 45.18], [1.41, 1.82, 43.29], [2.81, 0.5, 43.27], [0.01, 0.5, 43.27], [4.25, 1.85, 41.23], [1.41, 1.91, 41.23], [1.42, 1.76, 39.26], [2.8, 0.54, 39.26], [0.02, 0.53, 39.26], [4.25, 1.84, 37.26], [1.4, 1.92, 37.25], [1.42, 1.76, 35.26], [2.8, 0.54, 35.25], [0.02, 0.53, 35.25], [4.25, 1.84, 33.25], [1.4, 1.92, 33.24], [1.41, 1.79, 31.37], [2.79, 0.57, 31.21], [0.03, 0.57, 31.21], [4.26, 1.87, 28.95], [1.42, 1.87, 28.87], [1.43, 1.99, 27.04], [2.79, 0.78, 26.6], [0.06, 0.81, 26.57], [4.25, 7.5, 45.13], [1.41, 7.56, 45.18], [1.41, 7.46, 43.29], [2.81, 6.15, 43.27], [0.01, 6.14, 43.27], [4.25, 7.5, 41.23], [1.41, 7.56, 41.23], [1.42, 7.41, 39.26], [2.8, 6.19, 39.26], [0.02, 6.18, 39.26], [4.25, 7.49, 37.26], [1.4, 7.57, 37.25], [1.42, 7.41, 35.26], [2.8, 6.19, 35.25], [0.02, 6.18, 35.25], [4.25, 7.49, 33.25], [1.4, 7.57, 33.24], [1.41, 7.39, 31.28], [2.8, 6.13, 31.28], [0.02, 6.13, 31.28], [4.24, 7.49, 29.39], [1.41, 7.64, 29.42], [1.41, 7.3, 27.49], [2.79, 6.17, 27.69], [0.03, 6.17, 27.69]], "relaxed_positions_A": [[0.0, 2.82, 6.66], [5.67, 0.96, 6.69], [5.66, 4.68, 6.69], [1.42, 0.2, 7.51], [1.42, 5.44, 7.51], [2.83, 8.47, 8.32], [2.83, 10.34, 8.22], [2.83, 6.6, 8.22], [1.42, 2.82, 9.2], [1.42, 0.97, 9.2], [1.42, 4.68, 9.2], [5.67, 11.27, 9.96], [5.67, 5.67, 9.96], [1.42, 8.47, 10.76], [1.42, 10.32, 10.77], [1.42, 6.62, 10.77], [0.0, 2.82, 11.6], [0.0, 0.96, 11.6], [5.67, 4.69, 11.6], [1.42, 0.0, 12.42], [1.42, 5.65, 12.42], [2.83, 8.47, 13.24], [2.83, 10.33, 13.24], [2.83, 6.61, 13.24], [1.42, 2.82, 14.05], [1.42, 0.96, 14.05], [1.42, 4.69, 14.05], [0.0, 0.0, 14.87], [0.0, 5.65, 14.87], [1.42, 8.47, 15.69], [1.42, 10.33, 15.69], [1.42, 6.61, 15.69], [0.0, 2.82, 16.51], [0.0, 0.96, 16.51], [0.0, 4.69, 16.51], [1.42, 0.0, 17.33], [1.42, 5.65, 17.33], [2.83, 8.47, 18.14], [2.83, 10.33, 18.14], [2.83, 6.61, 18.14], [1.42, 2.82, 18.96], [1.42, 0.96, 18.96], [1.42, 4.69, 18.96], [0.0, 0.0, 19.78], [0.0, 5.65, 19.78], [1.42, 8.48, 20.59], [1.42, 10.33, 20.59], [1.42, 6.62, 20.59], [0.0, 2.8, 21.42], [0.0, 0.96, 21.44], [0.01, 4.67, 21.4], [1.42, 11.28, 22.29], [1.42, 5.63, 22.2], [2.87, 8.47, 22.99], [2.84, 10.33, 23.03], [2.84, 6.58, 23.02], [1.42, 2.79, 23.84], [1.42, 0.97, 23.97], [1.42, 4.64, 23.91], [0.02, 11.24, 24.86], [0.01, 5.66, 24.61], [1.42, 8.42, 25.11], [1.42, 10.19, 25.3], [1.41, 6.58, 25.42], [2.83, 2.82, 6.66], [2.83, 0.96, 6.69], [2.83, 4.68, 6.69], [4.25, 0.2, 7.51], [4.25, 5.44, 7.51], [5.66, 8.47, 8.32], [5.67, 10.34, 8.22], [5.66, 6.6, 8.22], [4.25, 2.82, 9.2], [4.25, 0.97, 9.2], [4.25, 4.68, 9.2], [2.83, 11.27, 9.96], [2.83, 5.67, 9.96], [4.25, 8.47, 10.76], [4.25, 10.32, 10.77], [4.25, 6.62, 10.77], [2.83, 2.82, 11.6], [2.83, 0.96, 11.6], [2.83, 4.69, 11.6], [4.25, 0.0, 12.42], [4.25, 5.65, 12.42], [5.67, 8.47, 13.24], [5.67, 10.33, 13.24], [5.67, 6.61, 13.24], [4.25, 2.82, 14.05], [4.25, 0.96, 14.05], [4.25, 4.69, 14.05], [2.83, 0.0, 14.87], [2.83, 5.65, 14.87], [4.25, 8.47, 15.69], [4.25, 10.33, 15.69], [4.25, 6.61, 15.69], [2.83, 2.82, 16.51], [2.83, 0.96, 16.51], [2.83, 4.69, 16.51], [4.25, 0.0, 17.33], [4.25, 5.65, 17.33], [5.67, 8.47, 18.14], [5.67, 10.33, 18.14], [5.67, 6.61, 18.14], [4.25, 2.82, 18.96], [4.25, 0.96, 18.96], [4.25, 4.69, 18.96], [2.83, 0.0, 19.78], [2.83, 5.65, 19.78], [4.25, 8.48, 20.6], [4.25, 10.33, 20.59], [4.25, 6.61, 20.6], [2.83, 2.8, 21.42], [2.83, 0.96, 21.44], [2.82, 4.67, 21.4], [4.25, 11.29, 22.29], [4.25, 5.6, 22.2], [5.63, 8.47, 22.99], [5.66, 10.33, 23.03], [5.66, 6.58, 23.01], [4.25, 2.75, 23.86], [4.25, 0.91, 24.01], [4.25, 4.6, 23.82], [2.81, 11.24, 24.86], [2.82, 5.66, 24.61], [4.25, 8.18, 25.34], [4.25, 10.13, 25.39], [4.25, 6.24, 25.56], [1.42, 10.34, 45.13], [4.24, 10.39, 45.18], [4.25, 10.3, 43.28], [5.65, 8.98, 43.27], [2.84, 8.98, 43.27], [1.42, 10.33, 41.22], [4.24, 10.4, 41.23], [4.25, 10.25, 39.26], [5.64, 9.03, 39.25], [2.85, 9.01, 39.25], [1.42, 10.33, 37.26], [4.24, 10.4, 37.25], [4.25, 10.25, 35.26], [5.64, 9.03, 35.25], [2.85, 9.01, 35.25], [1.42, 10.33, 33.25], [4.24, 10.4, 33.24], [4.25, 10.3, 31.25], [5.62, 9.07, 31.26], [2.87, 9.07, 31.26], [1.41, 10.38, 29.18], [4.24, 10.55, 29.19], [4.24, 10.02, 27.31], [5.63, 8.91, 27.44], [2.85, 8.91, 27.44], [1.42, 4.69, 45.13], [4.24, 4.75, 45.18], [4.25, 4.65, 43.28], [5.65, 3.33, 43.27], [2.84, 3.33, 43.27], [1.42, 4.68, 41.22], [4.24, 4.75, 41.23], [4.25, 4.6, 39.26], [5.64, 3.38, 39.25], [2.85, 3.37, 39.25], [1.42, 4.68, 37.26], [4.24, 4.75, 37.25], [4.25, 4.6, 35.26], [5.64, 3.38, 35.25], [2.85, 3.37, 35.25], [1.42, 4.68, 33.25], [4.24, 4.75, 33.24], [4.25, 4.57, 31.25], [5.66, 3.32, 31.26], [2.83, 3.31, 31.26], [1.41, 4.59, 29.24], [4.25, 4.59, 29.29], [4.25, 4.77, 27.35], [5.64, 3.6, 26.99], [2.86, 3.6, 26.98], [4.25, 1.86, 45.13], [1.41, 1.92, 45.18], [1.41, 1.83, 43.28], [2.81, 0.51, 43.27], [0.01, 0.51, 43.27], [4.25, 1.86, 41.22], [1.41, 1.92, 41.23], [1.42, 1.78, 39.26], [2.8, 0.55, 39.25], [0.02, 0.54, 39.25], [4.25, 1.85, 37.26], [1.41, 1.93, 37.25], [1.42, 1.78, 35.26], [2.8, 0.55, 35.25], [0.02, 0.54, 35.25], [4.25, 1.85, 33.25], [1.41, 1.93, 33.24], [1.42, 1.81, 31.36], [2.79, 0.58, 31.22], [0.03, 0.58, 31.21], [4.25, 1.87, 28.93], [1.42, 1.88, 28.85], [1.42, 1.99, 27.02], [2.78, 0.79, 26.59], [0.06, 0.8, 26.58], [4.25, 7.51, 45.13], [1.41, 7.57, 45.18], [1.41, 7.48, 43.28], [2.81, 6.16, 43.27], [0.01, 6.16, 43.27], [4.25, 7.51, 41.22], [1.41, 7.57, 41.23], [1.42, 7.42, 39.26], [2.8, 6.2, 39.25], [0.02, 6.19, 39.25], [4.25, 7.5, 37.26], [1.41, 7.58, 37.25], [1.42, 7.42, 35.26], [2.8, 6.2, 35.25], [0.02, 6.19, 35.25], [4.25, 7.5, 33.25], [1.41, 7.58, 33.24], [1.41, 7.41, 31.26], [2.81, 6.14, 31.28], [0.02, 6.14, 31.28], [4.25, 7.51, 29.39], [1.41, 7.65, 29.42], [1.41, 7.3, 27.46], [2.8, 6.19, 27.7], [0.03, 6.19, 27.7]], "largest_force_eV_per_A": 0.066}, "notes_on_the_results": {"warnings": ["The slab of CuAlO₂ carries a field, by which its levels are put 0.15 eV higher at the interface than in its middle. The values are less sure for that.", "The slab of BaTiO₃ carries a field, by which its levels are put 0.28 eV higher at the interface than in its middle. The values are less sure for that.", "Alone, the slab of BaTiO₃ has states deep in its gap, as a face that isn't fully reconstructed does. Its bare levels, the dipole and the work may therefore be far from a real surface's, and so may the line-up where the crystals hardly bond.", "The crystals have begun to react or mix, and the values include that. These atoms have lost at least half of their shortest bonds to their own crystal, and are bonded to the other: 1 O of BaTiO₃ (from Ti to Al)."]}, "run_times": ["structure search with the learned potential PET-MAD and D3 (228 atoms): 703 s on 16 vCPUs (AMD EPYC).", "r²SCAN+rVV10 potentials and edges of a bulk crystal in our DFT code, 2 runs (5 to 8 atoms): 6 to 7 s each on 16 vCPUs (Intel Xeon).", "HSE06 band edges of a bulk crystal in our DFT code, 2 runs (5 to 8 atoms): 10 to 14 s each on 16 vCPUs (Intel Xeon).", "r²SCAN+rVV10 relaxation of a slab in our DFT code, 5 runs (100 to 228 atoms): 94 to 1,918 s each on 16 vCPUs (Intel Xeon).", "r²SCAN+rVV10 single point of a slab in our DFT code, 5 runs (100 to 228 atoms): 30 to 382 s each on 16 vCPUs (AMD EPYC, Intel Xeon)."]}